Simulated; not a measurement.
{"series": "N at the Σ5 (210)[001] symmetric tilt boundary of bcc metals", "what_changes": "the host", "about": "These values are gathered from the members' own records, and the series may have further members that aren't given here. A pair of members is compared in the methods that have both. The methods disagree on it if two put it in opposite orders, each by more than any stated margin, and it's otherwise too close to tell if one is within that margin. Signs are counted likewise. A percentage is null where the mean size is within the margin. Agreement between methods doesn't show that they're right.", "quantities": [{"quantity": "segregation energy, in eV: the guest's lowest form at the boundary less its lowest in the bulk, so negative where it's bound", "methods_and_checks": ["r²SCAN relaxations, from a learned potential's search, with the other methods as single points on those structures, scaled to their own lattices. They're at 0 K, with one guest in a small periodic cell. In our tests on 14 cases in metals, twice the area moved the lowest segregation energy by 0.04 eV on average (6% of the mean size, and at most 0.20 eV), and the change in the work of separation by 0.05 eV on average (5% of the mean size, and at most 0.39 eV). Harder searches on other potentials found a form over 0.05 eV lower, in the bulk or at the boundary, in none of 40 random cases, and on the faces in 1 of 40. This sort missed its lab check, of segregation energies in metals. Differences between guests' enthalpies in one metal were off by 0.43 eV, or 139% of their measured size. The median of three of our higher-energy boundaries stood for a polycrystal. Ours is the lowest site's energy at 0 K, while a measurement is made hot, and averages over many sites."], "members": [{"member": "Mo", "r²SCAN": -2.26, "PBEsol": -2.21, "RPBE": -2.06}, {"member": "W", "r²SCAN": -2.95, "PBEsol": -2.84, "RPBE": -2.76}], "agreement": {"margin": 0.05, "all methods": {"on_each_member's_sign": {"agree": 2, "disagree": 0}, "on_each_pair's_order": {"agree": 1, "disagree": 0}}, "PBEsol against r²SCAN": {"on_each_member's_sign": {"agree": 2, "disagree": 0}, "on_each_pair's_order": {"agree": 1, "disagree": 0}, "mean_difference": 0.08, "mean_absolute_difference_as_percent_of_the_mean_size": 3.1, "mean_absolute_difference_in_changes_between_members_as_percent_of_their_mean_size": 8.7}, "RPBE against r²SCAN": {"on_each_member's_sign": {"agree": 2, "disagree": 0}, "on_each_pair's_order": {"agree": 1, "disagree": 0}, "mean_difference": 0.195, "mean_absolute_difference_as_percent_of_the_mean_size": 7.5, "mean_absolute_difference_in_changes_between_members_as_percent_of_their_mean_size": 1.4}}}, {"quantity": "change in the ideal work of separation, in eV for each guest, when the boundary is parted into two free faces, with the guest in its lowest form on or just under either face", "methods_and_checks": ["r²SCAN relaxations, from a learned potential's search, with the other methods as single points on those structures, scaled to their own lattices. They're at 0 K, with one guest in a small periodic cell. In our tests on 14 cases in metals, twice the area moved the lowest segregation energy by 0.04 eV on average (6% of the mean size, and at most 0.20 eV), and the change in the work of separation by 0.05 eV on average (5% of the mean size, and at most 0.39 eV). Harder searches on other potentials found a form over 0.05 eV lower, in the bulk or at the boundary, in none of 40 random cases, and on the faces in 1 of 40. This sort passed its lab check, of the sign of a guest's effect on cohesion in metals. Most of those measurements are loose, and the size of the change is unchecked."], "members": [{"member": "Mo", "r²SCAN": -0.89, "PBEsol": -0.72, "RPBE": -1.02}, {"member": "W", "r²SCAN": -1.19, "PBEsol": -1.02, "RPBE": -1.25}], "agreement": {"margin": 0.05, "all methods": {"on_each_member's_sign": {"agree": 2, "disagree": 0}, "on_each_pair's_order": {"agree": 1, "disagree": 0}}, "PBEsol against r²SCAN": {"on_each_member's_sign": {"agree": 2, "disagree": 0}, "on_each_pair's_order": {"agree": 1, "disagree": 0}, "mean_difference": 0.17, "mean_absolute_difference_as_percent_of_the_mean_size": 16.3, "mean_absolute_difference_in_changes_between_members_as_percent_of_their_mean_size": 0.0}, "RPBE against r²SCAN": {"on_each_member's_sign": {"agree": 2, "disagree": 0}, "on_each_pair's_order": {"agree": 1, "disagree": 0}, "mean_difference": -0.095, "mean_absolute_difference_as_percent_of_the_mean_size": 9.1, "mean_absolute_difference_in_changes_between_members_as_percent_of_their_mean_size": 23.3}}}]}